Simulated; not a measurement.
{"formula": "CrRh2O6", "space_group": "P4_2/mnm", "property": "plasma frequency and Fermi velocity", "method": {"name": "r²SCAN", "program": "The DFT code and BoltzTraP2 26.3.1", "known_error": "In our tests on 28 metals, its plasma frequencies missed the measured ones by 13% in the median and were mostly too high, most of all in the magnets Fe and FeSn, at 1.7 and 2.6 times the measured."}, "notes": ["BoltzTraP2 interpolated the bands from 288 irreducible k-points. The sums over the Fermi surface are at 300 K, without spin–orbit coupling. The plasma frequency is Drude's, unscreened. All electrons are taken to have one mean free path λ, which isn't calculated. Correlations that make electrons heavier are left out.", "These are the figures of the magnetic order that is given, and can change much with that order.", "The remaining notes are on the crystal's structure and ground state.", "Without a U, r²SCAN can turn an insulating oxide or halide with moments into a metal.", "r²SCAN can give a metal moments that are too large, or that the real one lacks, and can choose the wrong order."], "caution": "The crystal's structure or ground state is in some doubt; see the notes after the results.", "values": {"plasma_frequency_eV": 2.15, "rms_fermi_velocity_1e5_m_per_s": 2.69, "resistivity_times_mean_free_path_1e-16_ohm_m2": 33.7, "lowest_plasma_frequency_eV": 2.07, "highest_plasma_frequency_eV": 2.19, "resistivity_times_mean_free_path_along_best_axis_1e-16_ohm_m2": 33.4, "resistivity_times_mean_free_path_along_worst_axis_1e-16_ohm_m2": 33.9, "spin_polarisation_of_current_percent": 84}, "structure": {"cell": {"a": 4.468, "c": 9.085}, "sites": [["Cr", "2a", 0, 0, 0], ["Rh", "4e", 0, 0, 0.3324], ["O", "4f", 0.2996, 0.2996, 0], ["O", "8j", 0.3076, 0.3076, 0.3383]], "relaxed_in": "r²SCAN", "starting_structure": "a guess, made by putting other elements into another crystal's structure, and relaxing or resizing it with learned potentials"}, "ground_state": {"method": "r²SCAN", "program": "dft", "energy_above_hull_meV_per_atom": 0, "magnetic_order": "ferrimagnetic"}, "notes_on_the_results": {"notes": ["The plasma frequency is 2.19 eV in the ab plane and 2.07 along c, with a root mean square of 2.15.", "The resistivity times λ is 33.9 × 10⁻¹⁶ Ω m² in the ab plane and 33.4 along c, with a harmonic mean of 33.7.", "The mean plasma frequency is 2.06 eV for the majority spin and 0.61 eV for the minority spin, which add in squares. In these sums the two spins have 0.12 and 0.12 states per eV and atom, with root-mean-square velocities of 3.64 and 1.08 × 10⁵ m/s. With one relaxation time, the current's spin polarisation is 84%, in favour of the majority spin.", "The remaining notes are on the crystal's structure and ground state.", "The ground state leaves out spin–orbit coupling, which is strong on Rh, and can change or remove the moments, and with them the order and any gap."]}, "run_times": {"this_property": ["r²SCAN single point with band energies, 5 runs (18 atoms, 512 k-points, spin-polarised): from 18 s (bands at 56 k-points) to 45 s (bands at 320 k-points) on 16 vCPUs (AMD EPYC), summing to 2.8 min.", "BoltzTraP2, band interpolation and Boltzmann transport, 3 runs (18 atoms, 12 bands): from 5 s (56 irreducible k-points) to 5 s (288 irreducible k-points) on 4 vCPUs (AMD EPYC), summing to 15 s.", "Together these used 45 vCPU-minutes."]}}